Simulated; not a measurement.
{"series": "Selective deposition: Hf(NEtMe)₄ [tetrakis(ethylmethylamido)hafnium] on a layer of BuPO₃H₂ [butylphosphonic acid] on each surface", "what_changes": "the surface", "about": "These values are gathered from the members' own records, and the series may have further members that aren't given here. A pair of members is compared in the methods that have both. The methods disagree on it if two put it in opposite orders, each by more than any stated margin, and it's otherwise too close to tell if one is within that margin. Signs are counted likewise. A percentage is null where the mean size is within the margin. Agreement between methods doesn't show that they're right.", "quantities": [{"quantity": "the whole precursor's adsorption energy on the full layer, in eV", "methods_and_checks": ["Plane-wave PAW DFT on slabs in the DFT code. Learned potentials proposed the structures, r²SCAN+rVV10 converged them, and any other method is a single point on those. Energies have no zero-point terms. Each member has the fastest of its searched reactions, by transition-state theory at 250 °C and 10 Pa, so the sort can change along the series. A product can fall back until its by-product leaves, or until a further step uses it up, which is assumed to take a second. An H atom that splits off an arriving molecule on a metal is assumed not to return. The layer is one packing in a small periodic cell, on an ideal slab, and a missing molecule repeats in every cell. A real layer has a range of gaps, and boundaries and dirt, and can spread aside to make room. A co-reactant can also change it, as by hydrolysing a silane's remaining ligands. So these numbers don't say whether a real film grows. No barrier in a layer has been checked against a measurement. Forty cases on layers were searched again, from another seed and with twice the effort. In r²SCAN+rVV10, 76 bound states moved by 0.06 eV on average (5% of the binding), and three were lower by 0.2 to 0.9 eV. 126 reactions' tops moved by 0.15 eV (13% of their mean distance from the gas's level): 12 were lower by 0.2 to 1.3 eV, and 14 higher by 0.2 to 1.0. So the fastest rate at 250 °C moved over a hundredfold on 17 of 75 faces. Both searches share their potentials and their rules for sites, and can miss the same path. These are calculated steps on ideal slabs, and no forecast of whether or where a film grows, even where the methods agree. A rule that we built on such steps called 22 of 50 published cases of selective deposition rightly (44%), where always saying “no selectivity” gets 25."], "members": [{"member": "amorphous SiO₂ with 4.1 OH per nm²", "r²SCAN+rVV10": -0.96, "rev-vdW-DF2": -0.9, "optB88-vdW": -1.38, "HSE06-D3(BJ)": -1.01, "ωB97M-V": -1.11}]}, {"quantity": "the energy of the fastest reaction's top on the full layer, from the reactants, in eV"}, {"quantity": "the whole precursor's adsorption energy on the layer with one molecule missing, in eV", "methods_and_checks": ["Plane-wave PAW DFT on slabs in the DFT code. Learned potentials proposed the structures, r²SCAN+rVV10 converged them, and any other method is a single point on those. Energies have no zero-point terms. Each member has the fastest of its searched reactions, by transition-state theory at 250 °C and 10 Pa, so the sort can change along the series. A product can fall back until its by-product leaves, or until a further step uses it up, which is assumed to take a second. An H atom that splits off an arriving molecule on a metal is assumed not to return. The layer is one packing in a small periodic cell, on an ideal slab, and a missing molecule repeats in every cell. A real layer has a range of gaps, and boundaries and dirt, and can spread aside to make room. A co-reactant can also change it, as by hydrolysing a silane's remaining ligands. So these numbers don't say whether a real film grows. No barrier in a layer has been checked against a measurement. Forty cases on layers were searched again, from another seed and with twice the effort. In r²SCAN+rVV10, 76 bound states moved by 0.06 eV on average (5% of the binding), and three were lower by 0.2 to 0.9 eV. 126 reactions' tops moved by 0.15 eV (13% of their mean distance from the gas's level): 12 were lower by 0.2 to 1.3 eV, and 14 higher by 0.2 to 1.0. So the fastest rate at 250 °C moved over a hundredfold on 17 of 75 faces. Both searches share their potentials and their rules for sites, and can miss the same path. These are calculated steps on ideal slabs, and no forecast of whether or where a film grows, even where the methods agree. A rule that we built on such steps called 22 of 50 published cases of selective deposition rightly (44%), where always saying “no selectivity” gets 25."], "members": [{"member": "amorphous SiO₂ with 4.1 OH per nm²", "r²SCAN+rVV10": -1.62, "rev-vdW-DF2": -1.39, "optB88-vdW": -2.12, "HSE06-D3(BJ)": -1.6, "ωB97M-V": -1.87}]}, {"quantity": "the energy of the fastest reaction's top on the layer with one molecule missing, from the reactants, in eV"}]}